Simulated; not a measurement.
{"series": "Core-level shifts of Al in crystalline InGaZnO₄, with Ga and Zn ordered in rows", "what_changes": "its site, its partner and the charge", "about": "These values are gathered from the members' own records, and the series may have further members that aren't given here. A pair of members is compared in the methods that have both. The methods disagree on it if two put it in opposite orders, each by more than any stated margin, and it's otherwise too close to tell if one is within that margin. Signs are counted likewise. A percentage is null where the mean size is within the margin. Agreement between methods doesn't show that they're right.", "quantities": [{"quantity": "its Al 2p shift, against the line of Al_Ga(0) in the same crystal, in eV", "methods_and_checks": ["Each is a ΔSCF shift in VASP, with a whole core hole, on r²SCAN's structure in a cell of 168 sites, and is positive for a higher binding energy. A small v is a vacancy. This method missed its lab check: r²SCAN's shifts of hosts' atoms were a mean 56% off those measured for the same bonds at surfaces, at interfaces and in films, mostly too large at charged defects and too small at neutral ones, and its shifts of guests were 89% off. That of Si–H in silicon had the wrong sign, and no metal's line was checked. In our tests on a few gas molecules, the frozen core of this PAW file for Al put two Al 2p shifts a mean 0.15 eV (12%) off all-electron ΔSCF's in PySCF."], "members": [{"member": "Al_Ga–Al_Ga(0)", "note": "The Al has 5 O at 1.81 to 2.07 Å.", "r²SCAN": 0.05, "HSE06": 0.04, "PBEsol": 0.04}, {"member": "Al_Ga–Al_Zn(+1), its first Al", "note": "The Al has 5 O at 1.82 to 2.06 Å.", "r²SCAN": 0.47, "HSE06": 0.47, "PBEsol": 0.45}, {"member": "Al_Ga–Al_Zn(+1), its second Al", "note": "The Al has 5 O at 1.79 to 2.22 Å.", "r²SCAN": 0.62, "HSE06": 0.64, "PBEsol": 0.59}, {"member": "Al_Ga–F_O(+1)", "note": "The Al has 4 O at 1.77 to 1.91 Å and 1 F at 2.04 Å. The site of O that holds F is of kind 4 of 4, which has 1 Ga at 1.94 Å and 3 In at 2.21 to 2.23 Å in the perfect crystal.", "r²SCAN": 0.53, "HSE06": 0.54, "PBEsol": 0.5}, {"member": "Al_Ga–F_i(-1)", "note": "The Al has 1 F at 1.82 Å and 5 O at 1.87 to 2.09 Å.", "r²SCAN": -0.27, "HSE06": -0.3, "PBEsol": -0.29}, {"member": "Al_Ga–H_i(+1)", "note": "The Al has 5 O at 1.80 to 2.02 Å.", "r²SCAN": 0.65, "HSE06": 0.67, "PBEsol": 0.61}, {"member": "Al_Ga–Hf_In(+1)", "note": "The Al has 5 O at 1.81 to 2.00 Å. The site of In that holds Hf is of kind 1 of 2, which has 6 O at 2.17 to 2.23 Å in the perfect crystal.", "r²SCAN": 0.39, "HSE06": 0.4, "PBEsol": 0.38}, {"member": "Al_Ga–Li_Zn(-1)", "note": "The Al has 5 O at 1.80 to 1.98 Å.", "r²SCAN": -0.47, "HSE06": -0.49, "PBEsol": -0.45}, {"member": "Al_Ga–Mg_Zn(0)", "note": "The Al has 5 O at 1.80 to 2.08 Å.", "r²SCAN": -0.01, "HSE06": -0.02, "PBEsol": -0.01}, {"member": "Al_Ga–O_i(+2)", "note": "The Al has 5 O at 1.77 to 1.99 Å.", "r²SCAN": 1.16, "HSE06": 1.21, "PBEsol": 1.08}, {"member": "Al_Ga–O_i(-2)", "note": "The Al has 5 O at 1.74 to 2.12 Å.", "r²SCAN": -0.98, "HSE06": -0.99, "PBEsol": -0.95}, {"member": "Al_Ga–O_i(0)", "note": "The Al has 5 O at 1.83 to 1.90 Å. The site of O that holds O and O is of kind 4 of 4, which has 1 Ga at 1.94 Å and 3 In at 2.21 to 2.23 Å in the perfect crystal.", "r²SCAN": -0.07, "HSE06": -0.08, "PBEsol": -0.08}, {"member": "Al_Ga–Si_Ga(+1)", "note": "The Al has 4 O at 1.74 to 1.80 Å.", "r²SCAN": 0.03, "HSE06": 0.04, "PBEsol": 0.06}, {"member": "Al_Ga–Sn_Ga(+1)", "note": "The Al has 5 O at 1.80 to 2.09 Å.", "r²SCAN": 0.36, "HSE06": 0.37, "PBEsol": 0.34}, {"member": "Al_Ga–Sn_In(+1)", "note": "The Al has 5 O at 1.80 to 2.05 Å. The site of In that holds Sn is of kind 1 of 2, which has 6 O at 2.17 to 2.23 Å in the perfect crystal.", "r²SCAN": 0.32, "HSE06": 0.33, "PBEsol": 0.31}, {"member": "Al_Ga–Zn_Ga(-1)", "note": "The Al has 5 O at 1.78 to 1.95 Å.", "r²SCAN": -0.58, "HSE06": -0.6, "PBEsol": -0.55}, {"member": "Al_Ga–v_Ga(-3)", "note": "The Al has 5 O at 1.73 to 2.14 Å.", "r²SCAN": -1.35, "HSE06": -1.37, "PBEsol": -1.3}, {"member": "Al_Ga–v_In(-3)", "note": "The Al has 5 O at 1.78 to 2.13 Å. The empty site of In is of kind 2 of 2, which has 6 O at 2.15 to 2.21 Å in the perfect crystal.", "r²SCAN": -0.96, "HSE06": -0.97, "PBEsol": -0.93}, {"member": "Al_Ga–v_O(+2)", "note": "The Al has 4 O at 1.73 to 1.81 Å. The empty site of O is of kind 4 of 4, which has 1 Ga at 1.94 Å and 3 In at 2.21 to 2.23 Å in the perfect crystal.", "r²SCAN": 0.36, "HSE06": 0.39, "PBEsol": 0.37}, {"member": "Al_Ga–v_O(0)", "note": "The Al has 4 O at 1.76 to 1.78 Å. The empty site of O is of kind 1 of 4, which has 2 Ga at 1.88 to 2.15 Å and 2 Zn at 1.97 Å in the perfect crystal.", "r²SCAN": -0.18, "HSE06": -0.18, "PBEsol": -0.14}, {"member": "Al_Ga–v_Zn(-2)", "note": "The Al has 5 O at 1.76 to 2.10 Å.", "r²SCAN": -0.83, "HSE06": -0.84, "PBEsol": -0.8}, {"member": "Al_Zn(+1)", "note": "The Al has 5 O at 1.79 to 2.24 Å.", "r²SCAN": 0.59, "HSE06": 0.61, "PBEsol": 0.56}, {"member": "Al_Zn–F_i(0)", "note": "The Al has 5 O at 1.79 to 2.15 Å and 1 F at 1.83 Å.", "r²SCAN": -0.13, "HSE06": -0.15, "PBEsol": -0.15}, {"member": "Al_Zn–Li_Zn(0)", "note": "The Al has 5 O at 1.80 to 2.08 Å.", "r²SCAN": 0.21, "HSE06": 0.22, "PBEsol": 0.2}, {"member": "Al_Zn–Mg_Zn(+1)", "note": "The Al has 5 O at 1.79 to 2.23 Å.", "r²SCAN": 0.58, "HSE06": 0.6, "PBEsol": 0.55}, {"member": "Al_Zn–N_O(0)", "note": "The Al has 4 O at 1.82 to 1.93 Å and 1 N at 1.99 Å. The site of O that holds N is of kind 2 of 4, which has 2 Ga at 1.89 to 1.90 Å and 2 Zn at 1.99 to 2.34 Å in the perfect crystal.", "r²SCAN": -0.22, "HSE06": -0.24, "PBEsol": -0.2}, {"member": "Al_Zn–O_i(+1)", "note": "The Al has 5 O at 1.81 to 1.91 Å. The site of O that holds O and O is of kind 2 of 4, which has 2 Ga at 1.89 to 1.90 Å and 2 Zn at 1.99 to 2.34 Å in the perfect crystal.", "r²SCAN": 0.4, "HSE06": 0.41, "PBEsol": 0.38}, {"member": "Al_Zn–O_i(-1)", "note": "The Al has 6 O at 1.76 to 2.27 Å. The empty site of O is of kind 2 of 4, which has 2 Ga at 1.89 to 1.90 Å and 2 Zn at 1.99 to 2.34 Å in the perfect crystal.", "r²SCAN": -1.18, "HSE06": -1.23, "PBEsol": -1.14}, {"member": "Al_Zn–v_In(-2)", "note": "The Al has 4 O at 1.75 to 1.83 Å. The empty site of In is of kind 2 of 2, which has 6 O at 2.15 to 2.21 Å in the perfect crystal.", "r²SCAN": -0.39, "HSE06": -0.37, "PBEsol": -0.39}, {"member": "Al_Zn–v_Zn(-1)", "note": "The Al has 5 O at 1.81 to 1.97 Å.", "r²SCAN": -0.2, "HSE06": -0.2, "PBEsol": -0.2}], "agreement": {"margin": 0.1, "all methods": {"on_each_member's_sign": {"agree": 26, "disagree": 0, "too_close_to_tell": 4}, "on_each_pair's_order": {"agree": 390, "disagree": 0, "too_close_to_tell": 45}}, "HSE06 against r²SCAN": {"on_each_member's_sign": {"agree": 26, "disagree": 0, "too_close_to_tell": 4}, "on_each_pair's_order": {"agree": 392, "disagree": 0, "too_close_to_tell": 43}, "mean_difference": 0.000333, "mean_absolute_difference_as_percent_of_the_mean_size": 3.4, "mean_absolute_difference_in_changes_between_members_as_percent_of_their_mean_size": 3.3}, "PBEsol against r²SCAN": {"on_each_member's_sign": {"agree": 26, "disagree": 0, "too_close_to_tell": 4}, "on_each_pair's_order": {"agree": 391, "disagree": 0, "too_close_to_tell": 44}, "mean_difference": -0.002, "mean_absolute_difference_as_percent_of_the_mean_size": 5.0, "mean_absolute_difference_in_changes_between_members_as_percent_of_their_mean_size": 4.8}}}]}